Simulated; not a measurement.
{"series": "Pairs of Mg on a site of Sc with a defect on a site of Sc in bixbyite Sc2O3, at the charge 0", "what_changes": "the partner", "about": "These values are gathered from the members' own records, and the series may have further members that aren't given here. A pair of members is compared in the methods that have both. The methods disagree on it if two put it in opposite orders, each by more than any stated margin, and it's otherwise too close to tell if one is within that margin. Signs are counted likewise. A percentage is null where the mean size is within the margin. Agreement between methods doesn't show that they're right.", "quantities": [{"quantity": "the relaxation volume, in Å³", "methods_and_checks": ["Plane-wave PAW DFT, from supercells' stresses, with each method on its own lattice. Against measurements, and as a share of their mean size, HSE06 missed the volumes of 12 dopants in Si, Ge, GaAs and diamond by 20% on average, the pressure shifts of 16 levels in Si, Ge, GaAs and InP by 19%, and the traceless dipoles of 6 defects in Si and diamond by 26%, with every clear sign right. Most of those levels' shifts are largely the band's own. No other host was checked, and so no oxide or nitride."], "members": [{"member": "Mg on a site of Sc", "HSE06": -1.9, "DD-r²SCAN": -2.6, "r²SCAN": -2.3}, {"member": "Zr on a site of Sc", "HSE06": 0.0, "DD-r²SCAN": -0.1, "r²SCAN": 0.1}, {"member": "a vacancy of Sc", "HSE06": 2.5, "DD-r²SCAN": 1.8, "r²SCAN": 1.4}], "agreement": {"margin": 0.7, "all methods": {"on_each_member's_sign": {"agree": 2, "disagree": 0, "too_close_to_tell": 1}, "on_each_pair's_order": {"agree": 3, "disagree": 0}}, "DD-r²SCAN against HSE06": {"on_each_member's_sign": {"agree": 2, "disagree": 0, "too_close_to_tell": 1}, "on_each_pair's_order": {"agree": 3, "disagree": 0}, "mean_difference": -0.5, "mean_absolute_difference_as_percent_of_the_mean_size": 34.1, "mean_absolute_difference_in_changes_between_members_as_percent_of_their_mean_size": 13.6}, "r²SCAN against HSE06": {"on_each_member's_sign": {"agree": 2, "disagree": 0, "too_close_to_tell": 1}, "on_each_pair's_order": {"agree": 3, "disagree": 0}, "mean_difference": -0.467, "mean_absolute_difference_as_percent_of_the_mean_size": 36.4, "mean_absolute_difference_in_changes_between_members_as_percent_of_their_mean_size": 27.3}}}]}